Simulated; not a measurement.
{"film": "amorphous InGaZnO₄", "defect": "an oxygen vacancy", "series": "Oxygen vacancies in amorphous InGaZnO₄, from site to site", "method": "Plane-wave PAW DFT in our DFT code, at the one k-point (¼, ¼, ¼) and at the film's own fixed lattice. r²SCAN found the structures, with the middle of a smooth cutoff at 330 eV in the searches and then at 540 eV. HSE06, DD-PBE0 and HISS are single points at those structures, at 510 eV. DD-PBE0 has 1/ε∞ = 0.276 of exact exchange, by the film's calculated ε∞, and HISS is a double range-separated hybrid. An even number of electrons was relaxed without spin, and then tested for a lower magnetic state in r²SCAN, but in the hybrids only at saddles with a narrow gap. \"HSE06, relaxed\" is no single point, but has each structure converged again in HSE06. At each charge DFT relaxed starting structures about the site, and for a full shell that stayed there a learned potential proposed more. The lowest form at the site was taken, which needn't be the lowest in the cell. Where hops were searched, it then settled, step by step, into any lower minimum that it reaches with its electrons kept, either over less than 0.2 eV or, if that minimum is no hop away, by a way no higher than its lowest hop. Values are for the settled form unless they say otherwise. A vacancy lies at that O site of the perfect film which is left over when all O are matched to those by the least movement, so it can move while trapped electrons stay on some of the same metals. An ionised one often settles at another site, and its main level then includes that move. Annealing, which wasn't done, would let an ionised one find lower sites and the glass close up further about it, and so raise its levels. A hop moves an O or H by over 1.5 Å to another site, or changes what an H is bonded to. It keeps any trapped electrons at every minimum and saddle on its way, and in r²SCAN has a barrier back of at least 0.15 eV. Its barrier is r²SCAN's highest saddle over the start, with no zero-point energy or correction for images. Where it has several, those within 0.1 eV of that one were tested too, and some lower ones, as where its prefactor is large. Its rate adds the waiting time over any of them that lengthens the wait by a quarter or more in some method. An untested one may still be the slowest. A rate is along that one way, and counts no time in any minimum but the start. A hop's end may fall further. A single hop may be undone, so these aren't the activation energies of diffusion. Climbing-image nudged elastic bands (NEBs) ran towards the likeliest neighbouring minima. A saddle was sought at each hump, and any that converged was relaxed down both sides, until saddles, or NEBs with no hump, joined the two ends, or a few rounds had run. The lowest hops found are given, with each sort of end in turn. Rates are from harmonic transition-state theory with quantum modes and no thermal expansion, times Skodje and Truhlar's tunnelling factor for a parabolic barrier. A prefactor is one saddle's rate divided by exp(−barrier/kT), so it includes the zero-point energy, which the barrier leaves out. Every method's rate has r²SCAN's prefactor, in which any other mode within 15 cm⁻¹ of zero counts as 15. The modes are the whole cell's, at the lower cutoff. Structures and charges are r²SCAN's. In, Ga and Zn count as bonded to O within 2.65, 2.35 and 2.5 Å, and to H within 2.45, 2.2 and 2.25. A bond to O is broken or made if it passes that by 0.15 Å on both sides. Coordinates are in Å from the O, the vacant site, the H or the middle of two H.", "film's_making": "The film is modelled by 8 cubic, periodic and stoichiometric cells of 168 atoms, with no surface and no hydrogen of their own. A learned potential cooled each from a melt, at 10 K/ps from 1,900 to 700 K, at no pressure. r²SCAN relaxed the cells to zero pressure, though a cube keeps a shear stress of about 1 GPa, and aged them: it put a vacancy (neutral, and +2) or a proton at each O, or a hydride beside each metal atom, relaxed, undid that and relaxed again, and kept any form that was over 0.04 eV lower with no O–O or metal–metal bond. A wider search can still find lower ones. A sputtered or ALD film isn't made so, and its structure may differ.", "known_errors": "At 34 sites r²SCAN's search was repeated with twice the effort and another seed. Of their 50 lowest barriers, 37 stayed within 0.05 eV. The rest moved by a median of 24%, and three several-fold, mostly as the defect began in another form. At the full cutoff and with opposite finite differences, 12 hops' r²SCAN prefactors moved by 0.08 of a decade (root mean square; 20%), but the harmonic approximation itself wasn't tested. Converged again in cells eight times as large, in r²SCAN at the lower cutoff, 61 barriers moved by 0.10 eV (root mean square; 12% of their mean), and most where the defect rearranges the film widely. Nine more had saddles whose filled level lay over r²SCAN's conduction edge or within 0.3 eV of it, and at least four of those ionised. Even with their electrons kept at the defect, the nine fell by 25% on average (17% in HSE06 at those structures), and two by over 75%. At the same structures, 31 r²SCAN barriers differed in VASP by 0.05 eV (root mean square; 6%). Against the RPA at the same structures, 36 barriers of defects with H were on average 12% lower in r²SCAN, and 7 to 8% in HSE06 and DD-PBE0, while HISS's scattered by 12%. For 24 of bare vacancies, the root mean square difference was 5% in HSE06 and DD-PBE0, 10% in r²SCAN and 14% in HISS. ", "lab_check": "We found no measured barrier or rate that is known to be this defect's, so these values are unchecked. Models of films' anneals and transistors' drift that were built on like calculations have missed their tests against measurements.", "cell": {"atoms": "In24 Ga24 Zn24 O96", "side_Å": 12.96, "film's_density_g/cm³": 5.84}, "site": "cell 4, site 73 (In2Ga), an O that was chosen at random, apart from its cell's others", "charges": [{"charge": "+2", "start": {"vacant_O_site_in_the_perfect_film,_which_isn't_the_chosen_one": {"its_metals_(and_how_many_O_each_has)": "Ga at 1.93 Å (6 O), In at 2.16 Å (5 O), In at 2.19 Å (5 O)", "Bader_charge_e": -1.32, "electron's_potential_energy_over_the_mean_at_O_eV": 0.67}}, "search": "21 relaxations at neighbouring places, 37 NEBs and 49 saddles, after pooling with another search in this cell", "hops": [{"hop": "the vacancy moves", "saddles_on_the_way": 4, "at_the_highest": "a rearrangement on the way", "film's_change": {"furthest_move": "O by 2.82 Å", "move_over_0.5_Å": "4 O and 1 Ga", "bonds_broken": "3 In–O, 2 Ga–O and 1 Zn–O", "bonds_made": "4 In–O and 1 Ga–O"}, "saddle": {"its_unstable_mode_moves_most": "Ga", "moving_O's_metals": "Ga at 1.81 Å (4 O), In at 2.05 Å (5 O), Zn at 2.06 Å (5 O)", "atoms_within_3.5_Å_of_the_moving_O_xyz": "O 0.00 0.00 0.00; Ga 1.12 -1.32 0.53; In -0.63 0.10 -1.95; Zn -1.61 1.05 0.75; O -2.09 1.57 -1.29; O 2.87 -0.77 0.16; O 1.02 -1.57 2.34; O -1.11 0.41 2.82; O -2.96 -0.34 0.84; O -0.76 2.77 1.29; O 1.19 -2.91 -0.36; In 2.90 1.37 -0.06; O 0.36 1.89 -2.76; O 0.85 -0.91 -3.12", "imaginary_wavenumber_cm⁻¹": 84}, "end": {"metals_about_the_emptied_site": "In2GaZn"}, "end_over_the_start_eV": {"r²SCAN": 0.35, "HSE06": 0.49, "DD-PBE0": 0.52, "HISS": 0.67, "HSE06, relaxed": 0.49}, "barrier_eV": {"r²SCAN": 0.53, "HSE06": 0.56, "DD-PBE0": 0.57, "HISS": 0.58, "HSE06, relaxed": 0.55}, "barrier's_range_across_methods": {"eV": 0.05, "percent_of_their_mean": 9}, "zero-point_change_eV": -0.01, "other_saddles_that_slow_it": [{"over_r²SCAN's_highest_eV": {"r²SCAN": -0.01, "HSE06": 0.02, "DD-PBE0": 0.02, "HISS": 0.01}, "imaginary_wavenumber_cm⁻¹": 39, "zero-point_change_eV": -0.02, "prefactor_THz": {"100 °C": 26.0, "250 °C": 26.0, "400 °C": 26.0}}, {"over_r²SCAN's_highest_eV": {"r²SCAN": -0.04, "HSE06": 0.03, "DD-PBE0": 0.04, "HISS": 0.1}, "imaginary_wavenumber_cm⁻¹": 44, "zero-point_change_eV": -0.03, "prefactor_THz": {"100 °C": 13.0, "250 °C": 12.0, "400 °C": 11.0}}], "rates": {"100 °C": {"prefactor_THz": 35.0, "log10_of_the_rate_per_second": {"r²SCAN": 5.9, "HSE06": 5.0, "DD-PBE0": 4.8, "HISS": 3.9, "HSE06, relaxed": 5.1}, "range_in_decades": 2.0}, "250 °C": {"prefactor_THz": 35.0, "log10_of_the_rate_per_second": {"r²SCAN": 7.9, "HSE06": 7.2, "DD-PBE0": 7.1, "HISS": 6.5, "HSE06, relaxed": 7.3}, "range_in_decades": 1.4}, "400 °C": {"prefactor_THz": 35.0, "log10_of_the_rate_per_second": {"r²SCAN": 9.0, "HSE06": 8.5, "DD-PBE0": 8.3, "HISS": 7.9, "HSE06, relaxed": 8.5}, "range_in_decades": 1.1}}, "notes": ["In HISS there is little or no barrier back, so the end wouldn't last.", "Its rates count the other saddles given too, while the barrier and the prefactor beside them are those of r²SCAN's highest alone. A height over it is from single points at both saddles, as the search left them, with spin tested only at a narrow gap. Relaxed HSE06 takes HSE06's."]}, {"hop": "the vacancy moves", "saddles_on_the_way": 1, "film's_change": {"furthest_move": "O by 1.86 Å", "move_over_0.5_Å": "1 O", "bonds_broken": "1 In–O", "bonds_made": "1 In–O and 1 Ga–O"}, "saddle": {"its_unstable_mode_moves_most": "O", "moving_O's_metals": "Ga at 1.83 Å (5 O), In at 2.06 Å (4 O)", "atoms_within_3.5_Å_of_the_moving_O_xyz": "O 0.00 0.00 0.00; Ga 1.02 -0.71 1.35; In -1.33 1.56 0.08; O 2.20 -1.36 -0.25; In 1.63 -0.48 -2.05; O -0.32 -0.96 -2.52; In -1.25 -2.22 -1.19; O -0.11 -0.47 2.85; O 2.47 0.48 1.52; O -2.94 0.34 -0.27; O -0.84 2.98 -1.32; O -1.63 2.18 2.06; O 0.16 -3.46 -0.30; In 1.92 2.52 1.47", "imaginary_wavenumber_cm⁻¹": 101}, "end": {"metals_about_the_emptied_site": "In2Ga"}, "end_over_the_start_eV": {"r²SCAN": 0.41, "HSE06": 0.44, "DD-PBE0": 0.46, "HISS": 0.55, "HSE06, relaxed": 0.44}, "barrier_eV": {"r²SCAN": 0.69, "HSE06": 0.72, "DD-PBE0": 0.74, "HISS": 0.8, "HSE06, relaxed": 0.72}, "barrier's_range_across_methods": {"eV": 0.11, "percent_of_their_mean": 15}, "zero-point_change_eV": -0.03, "rates": {"100 °C": {"prefactor_THz": 10.0, "log10_of_the_rate_per_second": {"r²SCAN": 3.6, "HSE06": 3.2, "DD-PBE0": 3.0, "HISS": 2.2, "HSE06, relaxed": 3.3}, "range_in_decades": 1.4}, "250 °C": {"prefactor_THz": 9.3, "log10_of_the_rate_per_second": {"r²SCAN": 6.3, "HSE06": 6.0, "DD-PBE0": 5.9, "HISS": 5.3, "HSE06, relaxed": 6.0}, "range_in_decades": 1.0}, "400 °C": {"prefactor_THz": 9.0, "log10_of_the_rate_per_second": {"r²SCAN": 7.8, "HSE06": 7.5, "DD-PBE0": 7.4, "HISS": 7.0, "HSE06, relaxed": 7.6}, "range_in_decades": 0.8}}}, {"hop": "the vacancy moves", "saddles_on_the_way": 1, "at_the_highest": "a rearrangement on the way", "film's_change": {"furthest_move": "O by 2.33 Å", "move_over_0.5_Å": "6 O and 1 In", "bonds_broken": "3 In–O, 1 Ga–O and 1 Zn–O", "bonds_made": "2 In–O, 2 Ga–O and 1 Zn–O"}, "saddle": {"its_unstable_mode_moves_most": "O", "moving_O's_metals": "In at 2.14 Å (5 O), In at 2.15 Å (6 O), Ga at 2.29 Å (5 O)", "atoms_within_3.5_Å_of_the_moving_O_xyz": "O 0.00 0.00 0.00; In 2.02 -0.65 0.21; In -1.14 1.82 -0.06; Ga 0.16 0.76 2.15; Ga -1.11 -0.47 -2.24; O 0.31 2.45 1.39; O -1.77 1.01 1.98; O -1.52 1.28 -2.10; O 1.88 0.00 2.21; O 1.80 -1.88 -1.57; O -1.35 -2.18 -1.73; O 2.94 0.66 -1.16; O -3.35 -0.44 0.04", "imaginary_wavenumber_cm⁻¹": 190}, "end": {"metals_about_the_emptied_site": "In2GaZn"}, "end_over_the_start_eV": {"r²SCAN": 0.68, "HSE06": 0.74, "DD-PBE0": 0.77, "HISS": 0.94, "HSE06, relaxed": 0.74}, "barrier_eV": {"r²SCAN": 1.06, "HSE06": 1.09, "DD-PBE0": 1.11, "HISS": 1.25, "HSE06, relaxed": 1.08}, "barrier's_range_across_methods": {"eV": 0.2, "percent_of_their_mean": 18}, "zero-point_change_eV": -0.05, "rates": {"100 °C": {"prefactor_THz": 140.0, "log10_of_the_rate_per_second": {"r²SCAN": -0.1, "HSE06": -0.5, "DD-PBE0": -0.9, "HISS": -2.8, "HSE06, relaxed": -0.5}, "range_in_decades": 2.7}, "250 °C": {"prefactor_THz": 120.0, "log10_of_the_rate_per_second": {"r²SCAN": 3.9, "HSE06": 3.6, "DD-PBE0": 3.3, "HISS": 2.0, "HSE06, relaxed": 3.6}, "range_in_decades": 1.9}, "400 °C": {"prefactor_THz": 110.0, "log10_of_the_rate_per_second": {"r²SCAN": 6.1, "HSE06": 5.9, "DD-PBE0": 5.7, "HISS": 4.7, "HSE06, relaxed": 5.9}, "range_in_decades": 1.5}}}, {"hop": "the vacancy moves", "saddles_on_the_way": 1, "film's_change": {"furthest_move": "O by 2.65 Å", "move_over_0.5_Å": "4 O and 2 Zn", "bonds_broken": "1 In–O, 1 Ga–O and 3 Zn–O", "bonds_made": "2 In–O and 2 Ga–O"}, "saddle": {"its_unstable_mode_moves_most": "O", "moving_O's_metals": "Ga at 1.85 Å (5 O), In at 2.16 Å (5 O), Ga at 2.26 Å (5 O)", "atoms_within_3.5_Å_of_the_moving_O_xyz": "O 0.00 0.00 0.00; Ga 0.81 1.66 -0.10; In -1.28 0.28 1.72; Ga 1.49 -1.01 -1.36; O 1.92 0.77 -1.57; O 0.16 1.97 1.72; O 0.00 -1.63 -2.29; O 1.26 -2.54 -0.08; O -1.10 -1.79 2.06; In 1.00 -1.95 2.04; In -1.45 -0.26 -2.64; Ga -0.22 -3.07 -1.19; O 0.31 3.17 -1.04; O -3.05 -0.51 -1.40; O -3.15 1.05 1.09", "imaginary_wavenumber_cm⁻¹": 111}, "end": {"metals_about_the_emptied_site": "InGa2Zn"}, "end_over_the_start_eV": {"r²SCAN": 0.78, "HSE06": 0.89, "DD-PBE0": 0.92, "HISS": 1.06, "HSE06, relaxed": 0.89}, "barrier_eV": {"r²SCAN": 1.23, "HSE06": 1.3, "DD-PBE0": 1.34, "HISS": 1.51, "HSE06, relaxed": 1.31}, "barrier's_range_across_methods": {"eV": 0.29, "percent_of_their_mean": 21}, "zero-point_change_eV": -0.05, "rates": {"100 °C": {"prefactor_THz": 130.0, "log10_of_the_rate_per_second": {"r²SCAN": -2.5, "HSE06": -3.5, "DD-PBE0": -4.0, "HISS": -6.3, "HSE06, relaxed": -3.5}, "range_in_decades": 3.9}, "250 °C": {"prefactor_THz": 110.0, "log10_of_the_rate_per_second": {"r²SCAN": 2.2, "HSE06": 1.5, "DD-PBE0": 1.1, "HISS": -0.5, "HSE06, relaxed": 1.4}, "range_in_decades": 2.8}, "400 °C": {"prefactor_THz": 100.0, "log10_of_the_rate_per_second": {"r²SCAN": 4.8, "HSE06": 4.2, "DD-PBE0": 4.0, "HISS": 2.7, "HSE06, relaxed": 4.2}, "range_in_decades": 2.1}}}]}, {"charge": "0", "start": {"vacant_O_site_in_the_perfect_film": {"its_metals_(and_how_many_O_each_has)": "Ga at 1.85 Å (4 O), In at 2.10 Å (5 O), In at 2.14 Å (5 O)", "Bader_charge_e": -1.3, "electron's_potential_energy_over_the_mean_at_O_eV": 0.26}, "trapped_electrons": {"of_the_highest_filled_level": "Ga with 3 O has 21% (and gains 0.62 e), In with 4 O has 18% (and gains 0.52 e)", "closest_of_those_metals": "Ga–In at 2.63 Å, against 3.01 in the perfect film"}}, "search": "14 relaxations at neighbouring places, 12 NEBs and 14 saddles", "ionising": "It can give electrons to the conduction band. In r²SCAN the lowest such way found has its top 0.36 eV over the start. That is only an upper bound, and has no rate, since the band lies well over its true edge at this k-point.", "hops": "None with a converged saddle and its electrons trapped all the way was found within about 3.5 eV, which doesn't show that there is none."}], "note_on_the_runs": "A run of rough relaxations has up to four, with the time of all and the steps of the longest.", "run_times": ["rough r²SCAN relaxations of a search, in our DFT code, 11 runs (167 atoms): 78 to 478 s each on 8 vCPUs (AMD EPYC, Intel Xeon).", "rough r²SCAN bands, with their saddles and descents, in our DFT code, 49 runs (167 atoms): 143 to 1,684 s each on 8 vCPUs (AMD EPYC, Intel Xeon).", "a rough r²SCAN saddle and its descents, in our DFT code, 4 runs (167 atoms): 257 to 415 s each on 4 vCPUs (AMD EPYC, AMD EPYC 9755, Intel Xeon).", "r²SCAN saddle search and single point, in our DFT code, 5 runs (167 atoms): 238 to 396 s each on 8 vCPUs (AMD EPYC).", "single points in HSE06, DD-PBE0, HISS, with the search for lower states, in our DFT code, 3 runs (167 atoms): 38 to 43 s each on one H100.", "HSE06 saddle search and single point, in our DFT code, 2 runs (167 atoms): 29 to 32 s each on one H100.", "r²SCAN relaxation and single point, in our DFT code, 4 runs (167 atoms): 166 to 327 s each on 8 vCPUs (AMD EPYC, AMD EPYC 9755).", "HSE06 relaxation and single point, in our DFT code, 2 runs (167 atoms): 23 to 24 s each on one H100.", "the whole cell's rough r²SCAN force constants, by finite differences, in our DFT code, 3 runs (167 atoms): 167 to 177 s each on one H200.", "the whole cell's rough r²SCAN force constants, by finite differences, in our DFT code, 4 runs (167 atoms): 176 to 216 s each on one H100.", "single points in HSE06, DD-PBE0, HISS, with the search for lower states, in our DFT code, 5 runs (167 atoms): 37 to 40 s each on one H200.", "HSE06 saddle search and single point, in our DFT code, 2 runs (167 atoms): 29 to 30 s each on one H200.", "HSE06 relaxation and single point, in our DFT code, 2 runs (167 atoms): 26 to 27 s each on one H200.", "single points in r²SCAN, HSE06, DD-PBE0, HISS, with the search for lower states, in our DFT code, 3 runs (167 atoms): 43 to 57 s each on one H100."]}